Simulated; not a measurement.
{"material": "Pm-3m MgPd(110) on Pnma P₂O₅(100)", "family": "metals on semiconductors and insulators", "design": {"substrate": "P2O5", "film": "MgPd", "fit": 1}, "method": "One abrupt interface between two stoichiometric slabs in vacuum, at 0 K, with the film strained to the substrate. Indices are on the axes of each space group's standard setting. Each crystal was relaxed beforehand in r²SCAN+rVV10 in VASP. The learned potential PET-MAD ranked its faces and endings, and with D3 chose the arrangement, and but for magnetic metals and some other magnets set the film's thinning and inner displacements and each slab's far face, which DFT holds as they are. r²SCAN+rVV10 in our DFT code (PAW, 480 eV, dipole correction) relaxed up to 6 Å on each side of the interface, and the same atoms of each slab alone, for up to three pairs of endings. The values are those of the pair with the highest work of separation less the cost of its two cuts, which is the potential's less what the bare slabs gain in DFT. Band edges are those of the unstrained bulk crystals in HSE06, plus any spin–orbit shift from r²SCAN in VASP, lined up by the atoms' potentials in each slab's middle, and followed to the interface along any field there.", "check_against_measurements": {"summary": "The barriers were compared with published measurements on 249 pairs, whatever face was measured and with a pair's two barriers related by its measured gap, and were 0.45 eV off for electrons and 0.53 for holes (root mean square), with the largest misses on wide gaps. Their differences between two substrates under one metal beat predicting none, though for electrons only narrowly without the gaps of over 5 eV, but those between two metals on one substrate didn't: they were 0.44 eV off against 0.38, though 70% of those measured at 0.2 eV or more had the right sign. The works were compared with those of 62 pairs, mostly from liquid drops on ceramics or glass and then raised by 28% (the median by which the solid metals' calculated surface energies exceed their liquids' measured surface tensions), and were 0.76 J/m² too high on average, most of all on nitrides, SiC and diamond, and their differences were worse than predicting none (1.04 against 0.54 J/m²). The dipole is unchecked. Where two metals' barriers were calculated to differ by 0.65 eV or more, the measured difference was typically a third of that, so a ranking of metals is the calculation's, and may not hold in real contacts. The 25 electron barriers that were calculated at 0.6 eV or less, with 1.5 eV or more for holes, were 0.5 eV too low on average. About a fifth of the library was added after this comparison: most of its magnets, ordered alloys and semimetals, every crystal of over 24 atoms, and those with Pr, Nd or a noble gas. Eleven electron barriers with those metals, seven of them Cr's, were then 0.77 eV off, or 0.43 without Cr on BN, which was 2.2 eV too low. Three more were stopped unfinished.", "properties": {"electron barrier": {"bar": "missed, with an error in a change of substrate of 0.63 eV, against a bar of 0.40 and 1.31 for predicting no change", "least_change_taken_as_resolved": "0.65 eV"}, "hole barrier": {"bar": "missed, with an error in a change of substrate of 0.80 eV, against a bar of 0.40 and 1.71 for predicting no change", "least_change_taken_as_resolved": "0.8 eV"}}, "failed": {"a barrier's change between two metals on one substrate": "an error of 0.44 eV, against a bar of 0.40 and 0.38 for predicting no change", "work of separation": "an error in a change of 1.04 J/m², against a bar of 0.45 and 0.54 for predicting no change"}}, "known_limit": "Against measurements of liquid metals on crystals with a gap, this method's works of separation did worse than predicting no change. They are those of ideal, clean faces, and can be many times the measured ones, above all on diamond, SiC and nitrides.", "warnings": ["Only those faces of P₂O₅ that have small cells were tried, so it may have one of lower energy.", "Nothing tests how far the two crystals would react in time, or whether this interface could be grown. Other faces, endings or oxygen contents can give very different values."], "substrate": {"formula": "P2O5", "space_group": "Pnma", "lattice_lengths_A": [9.046, 4.888, 7.095], "face": "(100)", "cells_in_the_ending": 1, "outer_planes_before_relaxing": "O, P at 1.4 Å, O₃ at 1.7 Å, PO at 2.6 Å", "on_the_relaxed_bare_face": "each element's outermost atom lies at a depth of 0.0 Å for O and 1.3 Å for P", "hse06_gap_eV": 7.61, "r2scan_rvv10_gap_without_spin_orbit_coupling_eV": 6.35, "spin_orbit_coupling_included": false, "bare_ionisation_energy_eV": 10.91, "bare_electron_affinity_eV": 3.31}, "film": {"formula": "MgPd", "space_group": "Pm-3m", "lattice_lengths_A": [3.142, 3.142, 3.142], "face": "(110)", "cells_in_the_ending": 1, "outer_planes_before_relaxing": "MgPd, MgPd at 2.2 Å", "on_the_relaxed_bare_face": "each element's outermost atom lies at a depth of 0.0 Å for Mg and 0.4 Å for Pd", "note": "The lattice lengths are the unstrained crystal's, and the bare levels the strained film's.", "bare_work_function_eV": 4.21}, "fit": "8 cells of MgPd(110) on 3 of P₂O₅(100), with [1-10] along [011], in 104.0 Å² and 264 atoms; the film is strained by −2.2% and −4.8% in the plane and +2.9% along its normal", "values": {"electron_barrier_eV": 0.53, "hole_barrier_eV": 7.07, "work_of_separation_J_per_m2": 0.22, "shortest_distance_across_A": 2.18, "interface_dipole_eV": 0.37}, "standard_errors": {}, "definitions": {"electron_barrier_eV": "The substrate's conduction edge less the Fermi level.", "hole_barrier_eV": "The Fermi level less the substrate's valence edge.", "work_of_separation_J_per_m2": "The energy to part the interface into two relaxed slabs, with the film still strained.", "shortest_distance_across_A": "The shortest distance between an atom of the substrate and one of the film.", "interface_dipole_eV": "How far joining raises the film's levels against the substrate's, from where a common vacuum level puts them."}, "search": ["the learned potential PET-MAD, with D3's dispersion, relaxed 32 placings, and has a work of separation of 0.76 J/m² for this one", "P₂O₅ ends, before relaxing and in one cell of its face, in O, P at 1.4 Å, O₃ at 1.7 Å, PO at 2.6 Å", "MgPd ends, before relaxing and in one cell of its face, in MgPd, MgPd at 2.2 Å"], "other_endings": [], "bonding": "shortest distance across 2.18 Å (Mg–O, the film's atom first); contacts within 1.17 times their covalent radii and 0.7 Å of both atoms' shortest: Mg–O 2.9 per nm² at 2.18–2.26 Å", "structure": {"cell_A": [[4.888, 7.095, 0.0], [-9.775, 7.095, 0.0], [0.0, 0.0, 46.08]], "symbols": "O P O O O O P P O O O O P O O P O O O O P P O O O O P O O P O O O O P P O O O O P O O P O O O O P P O O O O P O O P O O O O P P O O O O P O O P O O O O P P O O O O P O O P O O O O P P O O O O P O O P O O O O P P O O O O P O O P O O O O P P O O O O P O O P O O O O P P O O O O P O O P O O O O P P O O O O P O O P O O O O P P O O O O P O Mg Pd Mg Pd Mg Pd Mg Pd Mg Pd Mg Pd Mg Pd Mg Pd Mg Pd Mg Pd Mg Pd Mg Pd Mg Pd Mg Pd Mg Pd Mg Pd Mg Pd Mg Pd Mg Pd Mg Pd Mg Pd Mg Pd Mg Pd Mg Pd Mg Pd Mg Pd Mg Pd Mg Pd Mg Pd Mg Pd Mg Pd Mg Pd Mg Pd Mg Pd Mg Pd Mg Pd Mg Pd Mg Pd Mg Pd Mg Pd Mg Pd Mg Pd Mg Pd Mg Pd Mg Pd Mg Pd Mg Pd Mg Pd", "substrate_atoms": 168, "positions_from_the_learned_potential_A": [[-6.12, 6.56, 6.78], [-6.11, 5.93, 8.08], [-4.88, 4.97, 8.36], [-2.44, 12.05, 8.37], [-1.22, 9.32, 8.48], [-6.11, 6.87, 9.36], [-3.66, 12.01, 9.37], [-1.22, 8.43, 9.62], [-3.67, 10.47, 9.72], [-3.67, 12.97, 10.44], [-4.88, 8.52, 10.61], [-2.45, 8.52, 10.61], [-3.67, 9.47, 10.93], [-1.22, 11.25, 11.28], [-3.67, 9.99, 12.28], [-6.11, 4.65, 12.65], [-4.89, 5.58, 12.99], [-7.32, 5.58, 12.99], [-1.22, 8.22, 13.08], [-1.22, 10.71, 13.82], [-3.67, 12.72, 13.97], [-1.22, 9.17, 14.16], [-3.67, 7.16, 14.31], [-3.67, 11.77, 15.05], [-4.88, 9.13, 15.14], [-2.45, 9.13, 15.14], [-3.67, 8.2, 15.48], [-6.11, 6.48, 15.81], [-3.67, 7.71, 16.85], [-6.11, 5.99, 17.18], [-4.89, 5.06, 17.52], [-2.44, 12.16, 17.52], [-1.22, 9.51, 17.6], [-6.11, 7.03, 18.35], [-3.67, 12.11, 18.5], [-1.22, 8.56, 18.68], [-3.67, 10.57, 18.83], [-3.67, 13.06, 19.58], [-4.88, 8.61, 19.66], [-2.45, 8.61, 19.66], [-3.66, 9.54, 19.98], [-1.22, 11.39, 20.22], [-3.64, 10.04, 21.37], [-6.09, 4.81, 21.56], [-4.89, 5.75, 21.95], [-7.31, 5.73, 21.97], [-1.24, 8.29, 22.11], [-1.16, 10.88, 22.76], [-3.64, 12.86, 22.94], [-1.23, 9.36, 23.08], [-3.66, 7.36, 23.24], [-3.61, 12.05, 24.14], [-4.94, 9.17, 24.39], [-2.5, 9.42, 24.04], [-3.58, 8.37, 24.42], [-3.29, 7.8, 25.74], [3.65, 6.56, 6.78], [3.67, 5.93, 8.08], [-4.88, 12.07, 8.36], [2.45, 4.96, 8.37], [-6.11, 9.32, 8.48], [3.67, 6.87, 9.36], [1.22, 4.91, 9.37], [-6.11, 8.43, 9.62], [1.22, 3.37, 9.72], [1.22, 5.88, 10.44], [0.01, 1.43, 10.61], [-7.34, 8.52, 10.61], [1.22, 2.37, 10.93], [-6.11, 11.25, 11.28], [1.22, 2.89, 12.28], [-6.11, 11.74, 12.65], [-4.89, 12.67, 12.99], [2.45, 5.58, 12.99], [-6.11, 8.22, 13.08], [-6.11, 10.71, 13.82], [1.22, 5.63, 13.97], [-6.11, 9.17, 14.16], [-8.55, 7.16, 14.31], [1.22, 4.67, 15.05], [0.01, 2.03, 15.14], [-7.34, 9.13, 15.14], [-8.55, 8.2, 15.48], [3.67, 6.48, 15.81], [-8.55, 7.71, 16.85], [3.67, 5.99, 17.18], [-4.89, 12.16, 17.52], [2.45, 5.06, 17.52], [-6.11, 9.51, 17.6], [3.67, 7.03, 18.35], [1.22, 5.02, 18.5], [-6.11, 8.56, 18.68], [1.22, 3.48, 18.83], [1.22, 5.97, 19.58], [0.01, 1.51, 19.66], [-7.34, 8.61, 19.66], [1.22, 2.44, 19.99], [-6.09, 11.22, 20.36], [1.23, 2.92, 21.38], [-6.09, 11.79, 21.68], [-4.9, 12.77, 22.01], [2.46, 5.62, 22.02], [-6.09, 8.3, 22.25], [-6.04, 10.83, 22.96], [1.22, 5.7, 22.98], [-6.1, 9.31, 23.29], [-8.56, 7.36, 23.23], [1.27, 4.92, 24.2], [-0.07, 2.08, 24.38], [-7.37, 9.28, 24.27], [-8.55, 8.28, 24.47], [-8.51, 7.62, 25.79], [-1.24, 6.56, 6.78], [-1.22, 5.93, 8.08], [0.01, 4.97, 8.36], [-2.44, 4.96, 8.37], [-1.22, 2.23, 8.48], [-1.22, 6.87, 9.36], [-3.66, 4.91, 9.37], [-1.22, 1.34, 9.62], [-3.67, 3.37, 9.72], [-3.67, 5.88, 10.44], [0.01, 8.52, 10.61], [2.43, 8.52, 10.61], [1.22, 9.47, 10.93], [-1.22, 4.16, 11.28], [-3.67, 2.89, 12.28], [-1.22, 4.65, 12.65], [-0.01, 5.58, 12.99], [-2.44, 5.58, 12.99], [-1.22, 1.13, 13.08], [-1.22, 3.62, 13.82], [-3.67, 5.63, 13.97], [-1.22, 2.08, 14.16], [1.22, 7.16, 14.31], [-3.67, 4.67, 15.05], [0.01, 9.13, 15.14], [-2.45, 2.03, 15.14], [1.22, 8.2, 15.48], [-1.22, 6.48, 15.81], [1.22, 7.71, 16.85], [-1.22, 5.99, 17.18], [-0.01, 5.06, 17.52], [-2.44, 5.06, 17.52], [-1.22, 2.42, 17.6], [-1.22, 7.03, 18.35], [-3.67, 5.02, 18.5], [-1.22, 1.47, 18.68], [-3.67, 3.48, 18.83], [-3.67, 5.97, 19.58], [0.01, 8.61, 19.66], [2.44, 8.61, 19.66], [1.22, 9.53, 19.99], [-1.28, 4.06, 20.42], [-3.69, 2.93, 21.38], [-1.27, 4.63, 21.75], [-0.02, 5.53, 22.05], [-2.43, 5.64, 22.09], [-1.27, 1.16, 22.29], [-1.33, 3.67, 23.03], [-3.71, 5.78, 22.98], [-1.3, 2.14, 23.34], [1.17, 7.29, 23.16], [-3.81, 4.97, 24.19], [-0.04, 9.27, 24.15], [-2.49, 1.98, 24.42], [1.07, 8.21, 24.42], [0.84, 7.47, 25.66], [1.21, 8.5, 39.3], [-1.23, 7.61, 39.02], [-0.01, 6.72, 36.87], [-0.01, 9.38, 36.91], [1.21, 8.49, 34.63], [-1.23, 7.6, 34.63], [-0.01, 6.72, 32.32], [-0.01, 9.38, 32.39], [1.2, 8.5, 30.14], [-1.22, 7.61, 29.97], [0.06, 6.78, 27.47], [-0.07, 9.44, 28.02], [-1.23, 4.95, 39.3], [-3.68, 4.06, 39.02], [-2.46, 3.17, 36.87], [-2.45, 5.83, 36.91], [-1.23, 4.94, 34.63], [-3.68, 4.05, 34.63], [-2.45, 3.17, 32.34], [-2.46, 5.83, 32.39], [-1.22, 4.95, 30.17], [-3.68, 4.07, 30.05], [-2.45, 3.17, 27.74], [-2.37, 5.79, 28.04], [-1.23, 10.27, 39.3], [-3.68, 9.38, 39.02], [-2.46, 8.49, 36.87], [-2.45, 11.15, 36.91], [-1.23, 10.26, 34.63], [-3.68, 9.37, 34.63], [-2.44, 8.49, 32.32], [-2.45, 11.15, 32.39], [-1.24, 10.28, 30.15], [-3.67, 9.37, 30.03], [-2.52, 8.45, 27.57], [-2.43, 11.15, 27.98], [-3.68, 6.72, 39.3], [-6.12, 5.83, 39.02], [-4.9, 4.94, 36.87], [-4.9, 7.6, 36.91], [-3.68, 6.71, 34.63], [-6.12, 5.83, 34.63], [-4.91, 4.95, 32.33], [-4.89, 7.6, 32.39], [-3.67, 6.72, 30.13], [-6.12, 5.84, 30.02], [-4.87, 4.98, 27.63], [-5.02, 7.62, 28.06], [-3.68, 12.04, 39.3], [-6.12, 11.16, 39.02], [-4.9, 10.26, 36.87], [-4.9, 12.93, 36.91], [-3.68, 12.04, 34.63], [-6.12, 11.15, 34.63], [-4.89, 10.26, 32.34], [-4.89, 12.92, 32.4], [-3.66, 12.04, 30.15], [-6.12, 11.16, 30.1], [-4.89, 10.32, 27.75], [-4.94, 12.92, 28.06], [-6.12, 8.5, 39.3], [-8.56, 7.61, 39.02], [-7.34, 6.72, 36.87], [-7.34, 9.38, 36.91], [-6.12, 8.49, 34.63], [-8.56, 7.6, 34.63], [-7.34, 6.72, 32.33], [-7.34, 9.39, 32.4], [-6.13, 8.5, 30.2], [-8.55, 7.6, 29.99], [-7.41, 6.69, 27.45], [-7.3, 9.41, 28.06], [3.65, 6.72, 39.3], [1.21, 5.83, 39.02], [2.43, 4.94, 36.87], [2.43, 7.6, 36.91], [3.65, 6.71, 34.63], [1.21, 5.83, 34.63], [2.42, 4.96, 32.34], [2.43, 7.62, 32.39], [3.67, 6.72, 30.2], [1.21, 5.85, 30.0], [2.43, 4.92, 27.65], [2.53, 7.6, 28.06], [1.21, 3.17, 39.3], [-1.23, 2.29, 39.02], [-0.01, 1.4, 36.87], [-0.01, 4.06, 36.91], [1.21, 3.17, 34.63], [-1.23, 2.28, 34.63], [-0.0, 1.39, 32.33], [-0.01, 4.06, 32.39], [1.21, 3.18, 30.15], [-1.22, 2.28, 30.06], [0.04, 1.43, 27.62], [-0.01, 4.09, 28.0]], "relaxed_positions_A": [[-6.12, 6.56, 6.78], [-6.11, 5.93, 8.08], [-4.88, 4.97, 8.36], [-2.44, 12.05, 8.37], [-1.22, 9.32, 8.48], [-6.11, 6.87, 9.36], [-3.66, 12.01, 9.37], [-1.22, 8.43, 9.62], [-3.67, 10.47, 9.72], [-3.67, 12.97, 10.44], [-4.88, 8.52, 10.61], [-2.45, 8.52, 10.61], [-3.67, 9.47, 10.93], [-1.22, 11.25, 11.28], [-3.67, 9.99, 12.28], [-6.11, 4.65, 12.65], [-4.89, 5.58, 12.99], [-7.32, 5.58, 12.99], [-1.22, 8.22, 13.08], [-1.22, 10.71, 13.82], [-3.67, 12.72, 13.97], [-1.22, 9.17, 14.16], [-3.67, 7.16, 14.31], [-3.67, 11.77, 15.05], [-4.88, 9.13, 15.14], [-2.45, 9.13, 15.14], [-3.67, 8.2, 15.48], [-6.11, 6.48, 15.81], [-3.67, 7.71, 16.85], [-6.11, 5.99, 17.18], [-4.89, 5.06, 17.52], [-2.44, 12.16, 17.52], [-1.22, 9.51, 17.6], [-6.11, 7.03, 18.35], [-3.67, 12.11, 18.5], [-1.22, 8.56, 18.68], [-3.67, 10.57, 18.83], [-3.67, 13.06, 19.58], [-4.88, 8.61, 19.66], [-2.45, 8.61, 19.66], [-3.66, 9.54, 20.0], [-1.2, 11.41, 20.22], [-3.64, 10.05, 21.37], [-6.09, 4.83, 21.58], [-4.88, 5.77, 21.94], [-7.31, 5.74, 21.93], [-1.23, 8.34, 22.07], [-1.16, 10.89, 22.75], [-3.64, 12.89, 22.94], [-1.22, 9.36, 23.1], [-3.65, 7.37, 23.23], [-3.6, 12.01, 24.08], [-4.91, 9.18, 24.36], [-2.5, 9.42, 24.01], [-3.56, 8.36, 24.46], [-3.24, 7.75, 25.74], [3.65, 6.56, 6.78], [3.67, 5.93, 8.08], [-4.88, 12.07, 8.36], [2.45, 4.96, 8.37], [-6.11, 9.32, 8.48], [3.67, 6.87, 9.36], [1.22, 4.91, 9.37], [-6.11, 8.43, 9.62], [1.22, 3.37, 9.72], [1.22, 5.88, 10.44], [0.01, 1.43, 10.61], [-7.34, 8.52, 10.61], [1.22, 2.37, 10.93], [-6.11, 11.25, 11.28], [1.22, 2.89, 12.28], [-6.11, 11.74, 12.65], [-4.89, 12.67, 12.99], [2.45, 5.58, 12.99], [-6.11, 8.22, 13.08], [-6.11, 10.71, 13.82], [1.22, 5.63, 13.97], [-6.11, 9.17, 14.16], [-8.55, 7.16, 14.31], [1.22, 4.67, 15.05], [0.01, 2.03, 15.14], [-7.34, 9.13, 15.14], [-8.55, 8.2, 15.48], [3.67, 6.48, 15.81], [-8.55, 7.71, 16.85], [3.67, 5.99, 17.18], [-4.89, 12.16, 17.52], [2.45, 5.06, 17.52], [-6.11, 9.51, 17.6], [3.67, 7.03, 18.35], [1.22, 5.02, 18.5], [-6.11, 8.56, 18.68], [1.22, 3.48, 18.83], [1.22, 5.97, 19.58], [0.01, 1.51, 19.66], [-7.34, 8.61, 19.66], [1.22, 2.45, 20.01], [-6.09, 11.24, 20.35], [1.23, 2.93, 21.38], [-6.08, 11.8, 21.7], [-4.9, 12.79, 21.98], [2.45, 5.62, 21.98], [-6.07, 8.34, 22.21], [-6.03, 10.84, 22.94], [1.23, 5.72, 22.98], [-6.08, 9.3, 23.3], [-8.55, 7.37, 23.19], [1.28, 4.87, 24.15], [-0.03, 2.09, 24.33], [-7.36, 9.28, 24.24], [-8.53, 8.26, 24.49], [-8.47, 7.52, 25.74], [-1.24, 6.56, 6.78], [-1.22, 5.93, 8.08], [0.01, 4.97, 8.36], [-2.44, 4.96, 8.37], [-1.22, 2.23, 8.48], [-1.22, 6.87, 9.36], [-3.66, 4.91, 9.37], [-1.22, 1.34, 9.62], [-3.67, 3.37, 9.72], [-3.67, 5.88, 10.44], [0.01, 8.52, 10.61], [2.43, 8.52, 10.61], [1.22, 9.47, 10.93], [-1.22, 4.16, 11.28], [-3.67, 2.89, 12.28], [-1.22, 4.65, 12.65], [-0.01, 5.58, 12.99], [-2.44, 5.58, 12.99], [-1.22, 1.13, 13.08], [-1.22, 3.62, 13.82], [-3.67, 5.63, 13.97], [-1.22, 2.08, 14.16], [1.22, 7.16, 14.31], [-3.67, 4.67, 15.05], [0.01, 9.13, 15.14], [-2.45, 2.03, 15.14], [1.22, 8.2, 15.48], [-1.22, 6.48, 15.81], [1.22, 7.71, 16.85], [-1.22, 5.99, 17.18], [-0.01, 5.06, 17.52], [-2.44, 5.06, 17.52], [-1.22, 2.42, 17.6], [-1.22, 7.03, 18.35], [-3.67, 5.02, 18.5], [-1.22, 1.47, 18.68], [-3.67, 3.48, 18.83], [-3.67, 5.97, 19.58], [0.01, 8.61, 19.66], [2.44, 8.61, 19.66], [1.22, 9.54, 20.01], [-1.27, 4.08, 20.42], [-3.69, 2.94, 21.37], [-1.26, 4.64, 21.76], [-0.02, 5.55, 22.03], [-2.43, 5.65, 22.06], [-1.26, 1.2, 22.25], [-1.33, 3.67, 23.02], [-3.7, 5.8, 22.99], [-1.28, 2.13, 23.36], [1.19, 7.3, 23.14], [-3.79, 4.93, 24.14], [-0.0, 9.29, 24.11], [-2.48, 1.96, 24.4], [1.07, 8.19, 24.45], [0.77, 7.4, 25.63], [1.21, 8.51, 39.43], [-1.24, 7.62, 39.15], [-0.02, 6.73, 37.0], [-0.01, 9.39, 37.04], [1.21, 8.5, 34.76], [-1.24, 7.61, 34.76], [-0.02, 6.73, 32.43], [-0.02, 9.38, 32.51], [1.19, 8.5, 30.24], [-1.24, 7.61, 30.08], [0.03, 6.76, 27.58], [-0.07, 9.42, 28.09], [-1.24, 4.96, 39.43], [-3.68, 4.07, 39.15], [-2.46, 3.18, 37.0], [-2.46, 5.84, 37.04], [-1.24, 4.95, 34.76], [-3.68, 4.06, 34.76], [-2.47, 3.18, 32.46], [-2.46, 5.84, 32.51], [-1.23, 4.95, 30.26], [-3.69, 4.07, 30.15], [-2.47, 3.15, 27.78], [-2.39, 5.78, 28.11], [-1.24, 10.28, 39.43], [-3.68, 9.39, 39.15], [-2.46, 8.5, 37.0], [-2.46, 11.16, 37.04], [-1.24, 10.27, 34.76], [-3.68, 9.38, 34.76], [-2.45, 8.49, 32.43], [-2.46, 11.16, 32.51], [-1.25, 10.27, 30.25], [-3.68, 9.37, 30.12], [-2.52, 8.45, 27.68], [-2.44, 11.13, 28.05], [-3.68, 6.73, 39.43], [-6.12, 5.84, 39.15], [-4.9, 4.95, 37.0], [-4.9, 7.61, 37.04], [-3.68, 6.72, 34.76], [-6.13, 5.84, 34.76], [-4.91, 4.95, 32.44], [-4.9, 7.61, 32.52], [-3.68, 6.72, 30.23], [-6.13, 5.83, 30.11], [-4.89, 4.97, 27.68], [-5.02, 7.63, 28.13], [-3.68, 12.05, 39.43], [-6.12, 11.16, 39.15], [-4.9, 10.27, 37.0], [-4.9, 12.93, 37.04], [-3.68, 12.04, 34.76], [-6.13, 11.16, 34.76], [-4.9, 10.27, 32.45], [-4.9, 12.92, 32.52], [-3.68, 12.04, 30.23], [-6.13, 11.16, 30.19], [-4.9, 10.32, 27.78], [-4.95, 12.93, 28.13], [-6.12, 8.51, 39.43], [-8.57, 7.62, 39.15], [-7.35, 6.73, 37.0], [-7.35, 9.39, 37.04], [-6.13, 8.5, 34.76], [-8.57, 7.61, 34.76], [-7.35, 6.72, 32.44], [-7.35, 9.39, 32.53], [-6.14, 8.5, 30.29], [-8.56, 7.6, 30.11], [-7.41, 6.69, 27.56], [-7.32, 9.39, 28.11], [3.65, 6.73, 39.43], [1.21, 5.84, 39.15], [2.43, 4.95, 37.0], [2.43, 7.61, 37.04], [3.65, 6.72, 34.76], [1.21, 5.84, 34.76], [2.42, 4.96, 32.45], [2.42, 7.62, 32.52], [3.65, 6.72, 30.29], [1.21, 5.84, 30.1], [2.42, 4.91, 27.68], [2.49, 7.58, 28.14], [1.21, 3.18, 39.43], [-1.24, 2.3, 39.15], [-0.02, 1.4, 37.0], [-0.01, 4.07, 37.04], [1.21, 3.18, 34.76], [-1.24, 2.29, 34.76], [-0.01, 1.4, 32.45], [-0.02, 4.06, 32.52], [1.2, 3.18, 30.24], [-1.25, 2.29, 30.18], [-0.0, 1.44, 27.81], [-0.02, 4.09, 28.07]], "largest_force_eV_per_A": 0.074}, "run_times": ["structure search with the learned potential PET-MAD and D3 (264 atoms): 1,051 s on 16 vCPUs (AMD EPYC).", "r²SCAN+rVV10 potentials and edges of a bulk crystal in our DFT code (28 atoms): 7 s on 16 vCPUs (AMD EPYC).", "HSE06 band edges of a bulk crystal in our DFT code (28 atoms): 6 s on 60 vCPUs (AMD EPYC).", "r²SCAN+rVV10 relaxation of a slab in our DFT code, 3 runs (96 to 264 atoms): 232 to 844 s each on 16 vCPUs (Intel Xeon).", "r²SCAN+rVV10 single point of a slab in our DFT code (264 atoms): 413 s on 60 vCPUs (Intel Xeon).", "r²SCAN+rVV10 single point of a slab in our DFT code, 2 runs (96 to 168 atoms): 134 to 137 s each on 16 vCPUs (AMD EPYC, Intel Xeon)."]}